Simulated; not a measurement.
{"series": "Single impacts of Ar at 25 eV on α-cristobalite SiO₂(101) with 4.9 single silanols per nm², after adding 4.9 HCl per nm², along the normal", "what_changes": "the aim", "about": "These values are gathered from the members' own records, and the series may have further members that aren't given here. A pair of members is compared in the methods that have both. The methods disagree on it if two put it in opposite orders, each by more than any stated margin, and it's otherwise too close to tell if one is within that margin. Signs are counted likewise. A percentage is null where the mean size is within the margin. Agreement between methods doesn't show that they're right.", "quantities": [{"quantity": "the share of its energy that the projectile takes away, in %", "methods_and_checks": ["Each value is from one trajectory of a neutral atom into a slab at rest, by Born–Oppenheimer dynamics in VASP in the functional that is named. It hasn't been checked against measurements. The periodic cells are small, which can change what leaves and the damage. Such cells were tested against much larger ones with Ar, on a learned potential. Where either cell lost an atom off its top, both lost as many in about 70%. The counts of broken bonds differed by 28% of their mean. Bonds are judged by distance."], "members": [{"member": "a point 0.1 Å from the highest Si atom", "note": "In r²SCAN: The Ar is reflected, and keeps 0.46 eV (1.8% of its energy). Knocked off the top: HCl (loose before the impact) and HCl (loose before the impact). Once relaxed, atoms of the slab that have moved by over 1 Å: 2 Cl and 3 H (the deepest began 0.3 Å above the host's top), of which 1 took a like atom's place (1 with no change of bonds, as when a group turns). The furthest move is 1.99 Å. Bonds between its remaining atoms that are broken: 1 Cl–H. New ones: 1 Cl–H (1.32 Å). Its own record lists a doubt.", "r²SCAN": 1.8}, {"member": "point 1 of an evenly scattered sequence", "note": "In r²SCAN: The Ar is reflected, and keeps 2.81 eV (11.2% of its energy). Nothing else leaves within 549 fs. Once relaxed, the slab's remaining atoms are within 0.5 Å of their places, and no bond between them is broken or new. Its own record lists a doubt.", "r²SCAN": 11.2}]}, {"quantity": "the projectile's greatest depth beneath the host's highest atom, in Å", "methods_and_checks": ["Each value is from one trajectory of a neutral atom into a slab at rest, by Born–Oppenheimer dynamics in VASP in the functional that is named. It hasn't been checked against measurements."], "members": [{"member": "a point 0.1 Å from the highest Si atom", "note": "Its own record lists a doubt.", "r²SCAN": -0.11}, {"member": "point 1 of an evenly scattered sequence", "note": "Its own record lists a doubt.", "r²SCAN": 1.7}]}, {"quantity": "the greatest kinetic energy of any of the slab's atoms, in eV", "methods_and_checks": ["Each value is from one trajectory of a neutral atom into a slab at rest, by Born–Oppenheimer dynamics in VASP in the functional that is named. It hasn't been checked against measurements."], "members": [{"member": "a point 0.1 Å from the highest Si atom", "note": "Its own record lists a doubt.", "r²SCAN": 7.83}, {"member": "point 1 of an evenly scattered sequence", "note": "Its own record lists a doubt.", "r²SCAN": 2.59}]}, {"quantity": "the potential energy at the step with the greatest force on the projectile, in eV", "methods_and_checks": ["Single points in VASP on structures from one r²SCAN trajectory for each member, counted from the slab at rest and the projectile far away. All the methods share those structures, and what an impact leaves is partly chance, so their agreement doesn't make a jump between members a trend. No such energy has been checked against a measurement."], "members": [{"member": "a point 0.1 Å from the highest Si atom", "note": "Its own record lists a doubt.", "r²SCAN": 5.75, "r²SCAN+rVV10": 5.67, "PBEsol": 5.3, "RPBE": 5.84}, {"member": "point 1 of an evenly scattered sequence", "note": "Its own record lists a doubt.", "r²SCAN": 14.03, "r²SCAN+rVV10": 13.82, "PBEsol": 13.27, "RPBE": 14.83}], "agreement": {"margin": 0.2, "all methods": {"on_each_member's_sign": {"agree": 2, "disagree": 0}, "on_each_pair's_order": {"agree": 1, "disagree": 0}}, "r²SCAN+rVV10 against r²SCAN": {"on_each_member's_sign": {"agree": 2, "disagree": 0}, "on_each_pair's_order": {"agree": 1, "disagree": 0}, "mean_difference": -0.145, "mean_absolute_difference_as_percent_of_the_mean_size": 1.5, "mean_absolute_difference_in_changes_between_members_as_percent_of_their_mean_size": 1.6}, "PBEsol against r²SCAN": {"on_each_member's_sign": {"agree": 2, "disagree": 0}, "on_each_pair's_order": {"agree": 1, "disagree": 0}, "mean_difference": -0.605, "mean_absolute_difference_as_percent_of_the_mean_size": 6.1, "mean_absolute_difference_in_changes_between_members_as_percent_of_their_mean_size": 3.7}, "RPBE against r²SCAN": {"on_each_member's_sign": {"agree": 2, "disagree": 0}, "on_each_pair's_order": {"agree": 1, "disagree": 0}, "mean_difference": 0.445, "mean_absolute_difference_as_percent_of_the_mean_size": 4.5, "mean_absolute_difference_in_changes_between_members_as_percent_of_their_mean_size": 8.6}}}, {"quantity": "the lasting energy of the relaxed slab and of all that left it, in eV", "methods_and_checks": ["Single points in VASP on structures from one r²SCAN trajectory for each member, counted from the slab at rest and the projectile far away. All the methods share those structures, and what an impact leaves is partly chance, so their agreement doesn't make a jump between members a trend. No such energy has been checked against a measurement. The periodic cells are small, which can change what leaves and the damage. Such cells were tested against much larger ones with Ar, on a learned potential. Where either cell lost an atom off its top, both lost as many in about 70%. The counts of broken bonds differed by 28% of their mean. Bonds are judged by distance."], "members": [{"member": "a point 0.1 Å from the highest Si atom", "note": "Its own record lists a doubt.", "r²SCAN": 1.02, "r²SCAN+rVV10": 1.24, "PBEsol": 1.3, "RPBE": 0.57}, {"member": "point 1 of an evenly scattered sequence", "note": "Its own record lists a doubt.", "r²SCAN": 0.02, "r²SCAN+rVV10": 0.04, "PBEsol": 0.05, "RPBE": 0.08}], "agreement": {"margin": 0.3, "all methods": {"on_each_member's_sign": {"agree": 1, "disagree": 0, "too_close_to_tell": 1}, "on_each_pair's_order": {"agree": 1, "disagree": 0}}, "r²SCAN+rVV10 against r²SCAN": {"on_each_member's_sign": {"agree": 1, "disagree": 0, "too_close_to_tell": 1}, "on_each_pair's_order": {"agree": 1, "disagree": 0}, "mean_difference": 0.12, "mean_absolute_difference_as_percent_of_the_mean_size": 23.1, "mean_absolute_difference_in_changes_between_members_as_percent_of_their_mean_size": 20.0}, "PBEsol against r²SCAN": {"on_each_member's_sign": {"agree": 1, "disagree": 0, "too_close_to_tell": 1}, "on_each_pair's_order": {"agree": 1, "disagree": 0}, "mean_difference": 0.155, "mean_absolute_difference_as_percent_of_the_mean_size": 29.8, "mean_absolute_difference_in_changes_between_members_as_percent_of_their_mean_size": 25.0}, "RPBE against r²SCAN": {"on_each_member's_sign": {"agree": 1, "disagree": 0, "too_close_to_tell": 1}, "on_each_pair's_order": {"agree": 1, "disagree": 0}, "mean_difference": -0.195, "mean_absolute_difference_as_percent_of_the_mean_size": 49.0, "mean_absolute_difference_in_changes_between_members_as_percent_of_their_mean_size": 51.0}}}]}